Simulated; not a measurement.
{"material": "Im-3m Mo(110) on P2₁/m ZrS₃(001)", "family": "metals on semiconductors and insulators", "design": {"substrate": "ZrS3", "film": "Mo", "fit": 1}, "method": "One abrupt interface between two stoichiometric slabs in vacuum, at 0 K, with the film strained to the substrate. Indices are on the axes of each space group's standard setting. Each crystal was relaxed beforehand in r²SCAN+rVV10 in VASP. The learned potential PET-MAD ranked its faces and endings, and with D3 chose the arrangement, and but for magnetic metals and some other magnets set the film's thinning and inner displacements and each slab's far face, which DFT holds as they are. r²SCAN+rVV10 in our DFT code (PAW, 480 eV, dipole correction) relaxed up to 6 Å on each side of the interface, and the same atoms of each slab alone, for up to three pairs of endings. The values are those of the pair with the highest work of separation less the cost of its two cuts, which is the potential's less what the bare slabs gain in DFT. Band edges are those of the unstrained bulk crystals in HSE06, plus any spin–orbit shift from r²SCAN in VASP, lined up by the atoms' potentials in each slab's middle, and followed to the interface along any field there.", "check_against_measurements": {"summary": "The barriers were compared with published measurements on 249 pairs, whatever face was measured and with a pair's two barriers related by its measured gap, and were 0.45 eV off for electrons and 0.53 for holes (root mean square), with the largest misses on wide gaps. Their differences between two substrates under one metal beat predicting none, though for electrons only narrowly without the gaps of over 5 eV, but those between two metals on one substrate didn't: they were 0.44 eV off against 0.38, though 70% of those measured at 0.2 eV or more had the right sign. The works were compared with those of 62 pairs, mostly from liquid drops on ceramics or glass and then raised by 28% (the median by which the solid metals' calculated surface energies exceed their liquids' measured surface tensions), and were 0.76 J/m² too high on average, most of all on nitrides, SiC and diamond, and their differences were worse than predicting none (1.04 against 0.54 J/m²). The dipole is unchecked. Where two metals' barriers were calculated to differ by 0.65 eV or more, the measured difference was typically a third of that, so a ranking of metals is the calculation's, and may not hold in real contacts. The 25 electron barriers that were calculated at 0.6 eV or less, with 1.5 eV or more for holes, were 0.5 eV too low on average. About a fifth of the library was added after this comparison: most of its magnets, ordered alloys and semimetals, every crystal of over 24 atoms, and those with Pr, Nd or a noble gas. Eleven electron barriers with those metals, seven of them Cr's, were then 0.77 eV off, or 0.43 without Cr on BN, which was 2.2 eV too low. Three more were stopped unfinished.", "properties": {"electron barrier": {"bar": "missed, with an error in a change of substrate of 0.63 eV, against a bar of 0.40 and 1.31 for predicting no change", "least_change_taken_as_resolved": "0.65 eV"}, "hole barrier": {"bar": "missed, with an error in a change of substrate of 0.80 eV, against a bar of 0.40 and 1.71 for predicting no change", "least_change_taken_as_resolved": "0.8 eV"}}, "failed": {"a barrier's change between two metals on one substrate": "an error of 0.44 eV, against a bar of 0.40 and 0.38 for predicting no change", "work of separation": "an error in a change of 1.04 J/m², against a bar of 0.45 and 0.54 for predicting no change"}}, "warnings": ["Nothing tests how far the two crystals would react in time, or whether this interface could be grown. Other faces, endings or oxygen contents can give very different values."], "caution": "Some of these results are doubtful; see the notes after them.", "substrate": {"formula": "ZrS3", "space_group": "P2_1/m", "lattice_lengths_A": [5.143, 3.637, 9.022], "face": "(001)", "cells_in_the_ending": 1, "outer_planes_before_relaxing": "S₂, Zr at 1.6 Å, S at 2.5 Å", "on_the_relaxed_bare_face": "each element's outermost atom lies at a depth of 0.0 Å for S and 1.6 Å for Zr", "hse06_gap_eV": 1.97, "r2scan_rvv10_gap_without_spin_orbit_coupling_eV": 1.43, "spin_orbit_coupling_included": true, "bare_ionisation_energy_eV": 6.6, "bare_electron_affinity_eV": 4.64}, "film": {"formula": "Mo", "space_group": "Im-3m", "lattice_lengths_A": [3.149, 3.149, 3.149], "face": "(110)", "cells_in_the_ending": 1, "outer_planes_before_relaxing": "Mo, Mo at 2.2 Å", "note": "The lattice lengths are the unstrained crystal's, and the bare levels the strained film's.", "bare_work_function_eV": 4.74}, "fit": "8 cells of Mo(110) on 3 of ZrS₃(001), with [001] along [1-10], in 56.1 Å² and 120 atoms; the film is strained by +0.0% and +0.0% in the plane and +0.0% along its normal", "values": {"electron_barrier_eV": 0.06, "hole_barrier_eV": 1.91, "work_of_separation_J_per_m2": 3.12, "shortest_distance_across_A": 2.33, "interface_dipole_eV": 0.04}, "standard_errors": {"electron_barrier_eV": 0.2, "hole_barrier_eV": 0.2, "interface_dipole_eV": 0.2}, "definitions": {"electron_barrier_eV": "The substrate's conduction edge less the Fermi level.", "hole_barrier_eV": "The Fermi level less the substrate's valence edge.", "work_of_separation_J_per_m2": "The energy to part the interface into two relaxed slabs, with the film still strained.", "shortest_distance_across_A": "The shortest distance between an atom of the substrate and one of the film.", "interface_dipole_eV": "How far joining raises the film's levels against the substrate's, from where a common vacuum level puts them.", "standard_errors": "Rough allowances for tied endings, a field in a slab, charge in r²SCAN's bands or a semimetal's gap on the k-mesh. They aren't statistical, and leave out the method's own error."}, "search": ["the learned potential PET-MAD, with D3's dispersion, relaxed 32 placings, and has a work of separation of 3.47 J/m² for this one", "ZrS₃ ends, before relaxing and in one cell of its face, in S₂, Zr at 1.6 Å, S at 2.5 Å"], "other_endings": [], "bonding": "shortest distance across 2.33 Å (Mo–S, the film's atom first); contacts within 1.17 times their covalent radii and 0.7 Å of both atoms' shortest: Mo–S 32.1 per nm² at 2.33–2.74 Å", "structure": {"cell_A": [[3.637, 5.143, 0.0], [-7.273, 5.143, 0.0], [0.0, 0.0, 50.4]], "symbols": "S S Zr S S Zr S S S S Zr S S Zr S S S S Zr S S Zr S S S S Zr S S Zr S S S S Zr S S Zr S S S S Zr S S Zr S S S S Zr S S Zr S S S S Zr S S Zr S S S S Zr S S Zr S S Mo Mo Mo Mo Mo Mo Mo Mo Mo Mo Mo Mo Mo Mo Mo Mo Mo Mo Mo Mo Mo Mo Mo Mo Mo Mo Mo Mo Mo Mo Mo Mo Mo Mo Mo Mo Mo Mo Mo Mo Mo Mo Mo Mo Mo Mo Mo Mo", "substrate_atoms": 72, "positions_from_the_learned_potential_A": [[-6.36, 5.06, 6.76], [-2.73, 7.12, 6.76], [-0.91, 6.09, 8.33], [-4.55, 3.52, 9.24], [-2.73, 6.08, 10.2], [-2.73, 8.66, 11.11], [-0.91, 7.62, 12.67], [-4.55, 4.54, 12.69], [-2.73, 6.23, 15.71], [-2.73, 8.29, 15.73], [-0.91, 7.25, 17.29], [-4.55, 4.68, 18.18], [-2.73, 7.25, 19.16], [-6.36, 4.68, 20.05], [-4.55, 3.64, 21.61], [-0.91, 5.7, 21.63], [-2.73, 7.39, 24.65], [-2.73, 9.46, 24.67], [-4.55, 3.27, 26.23], [-0.94, 5.83, 27.17], [-2.72, 8.41, 28.15], [-2.76, 5.68, 29.0], [-2.69, 9.45, 31.08], [-1.02, 6.58, 30.65], [0.91, 5.06, 6.76], [0.9, 1.98, 6.76], [-4.55, 6.09, 8.33], [-4.55, 8.66, 9.24], [-6.37, 6.08, 10.2], [0.91, 3.52, 11.11], [-4.55, 7.62, 12.67], [2.73, 4.54, 12.69], [-6.36, 6.23, 15.71], [0.91, 3.15, 15.73], [-4.55, 7.25, 17.29], [2.73, 4.68, 18.18], [0.91, 2.11, 19.16], [0.91, 4.68, 20.05], [-4.55, 8.78, 21.61], [-4.55, 5.7, 21.63], [0.91, 2.25, 24.65], [0.91, 4.31, 24.67], [-4.55, 8.42, 26.23], [-4.56, 5.85, 27.19], [0.92, 3.28, 28.12], [-6.35, 5.83, 29.01], [1.26, 4.41, 31.01], [-4.39, 6.75, 30.75], [-2.73, 5.06, 6.76], [-2.73, 1.98, 6.76], [-0.91, 0.95, 8.33], [-0.91, 3.52, 9.24], [0.91, 6.08, 10.2], [-2.73, 3.52, 11.11], [-0.91, 2.47, 12.67], [-0.91, 4.54, 12.69], [0.91, 6.23, 15.71], [-2.73, 3.15, 15.73], [-0.91, 2.11, 17.29], [-0.91, 4.68, 18.18], [-2.73, 2.11, 19.16], [-2.73, 4.68, 20.05], [-0.91, 3.64, 21.61], [2.73, 5.7, 21.63], [-2.73, 2.25, 24.65], [-2.73, 4.31, 24.67], [-0.91, 3.27, 26.23], [-0.88, 0.69, 27.17], [-2.73, 3.23, 28.08], [0.91, 5.8, 28.95], [-3.01, 3.98, 30.94], [-0.89, 1.85, 30.46], [-2.74, 9.46, 43.64], [-3.65, 8.17, 41.52], [-2.74, 9.46, 39.3], [-3.64, 8.18, 37.1], [-2.74, 9.46, 34.88], [-3.71, 8.11, 32.79], [0.9, 6.89, 43.64], [-0.01, 5.6, 41.52], [0.9, 6.89, 39.3], [-0.01, 5.61, 37.09], [0.9, 6.9, 34.78], [-0.03, 5.62, 32.68], [-0.01, 1.75, 43.64], [2.72, 5.6, 41.52], [-0.01, 1.75, 39.3], [2.71, 5.62, 37.09], [-0.03, 1.71, 34.94], [2.8, 5.6, 32.5], [-4.56, 6.89, 43.64], [-5.47, 5.6, 41.52], [-4.56, 6.89, 39.3], [-5.45, 5.59, 37.1], [-4.53, 6.88, 34.97], [-5.46, 5.78, 32.76], [-3.65, 4.32, 43.64], [-0.92, 8.17, 41.52], [-3.65, 4.32, 39.3], [-0.91, 8.17, 37.06], [-3.63, 4.33, 34.78], [-1.01, 8.26, 32.49], [-0.92, 4.32, 43.64], [-1.83, 3.03, 41.52], [-0.92, 4.32, 39.3], [-1.84, 3.04, 37.08], [-0.95, 4.35, 34.81], [-1.73, 2.96, 32.64], [1.81, 4.32, 43.64], [0.9, 3.03, 41.52], [1.81, 4.32, 39.3], [0.88, 3.04, 37.09], [1.78, 4.31, 34.88], [0.88, 3.03, 32.84], [-1.83, 6.89, 43.64], [-2.74, 5.6, 41.52], [-1.83, 6.89, 39.3], [-2.72, 5.59, 37.08], [-1.81, 6.91, 34.87], [-2.75, 5.72, 32.5]], "relaxed_positions_A": [[-6.36, 5.06, 6.76], [-2.73, 7.12, 6.76], [-0.91, 6.09, 8.33], [-4.55, 3.52, 9.24], [-2.73, 6.08, 10.2], [-2.73, 8.66, 11.11], [-0.91, 7.62, 12.67], [-4.55, 4.54, 12.69], [-2.73, 6.23, 15.71], [-2.73, 8.29, 15.73], [-0.91, 7.25, 17.29], [-4.55, 4.68, 18.18], [-2.73, 7.25, 19.16], [-6.36, 4.68, 20.05], [-4.55, 3.64, 21.61], [-0.91, 5.7, 21.63], [-2.73, 7.39, 24.65], [-2.73, 9.46, 24.67], [-4.55, 3.27, 26.23], [-0.94, 5.83, 27.15], [-2.74, 8.4, 28.14], [-2.81, 5.69, 29.0], [-2.67, 9.44, 31.15], [-1.02, 6.57, 30.6], [0.91, 5.06, 6.76], [0.9, 1.98, 6.76], [-4.55, 6.09, 8.33], [-4.55, 8.66, 9.24], [-6.37, 6.08, 10.2], [0.91, 3.52, 11.11], [-4.55, 7.62, 12.67], [2.73, 4.54, 12.69], [-6.36, 6.23, 15.71], [0.91, 3.15, 15.73], [-4.55, 7.25, 17.29], [2.73, 4.68, 18.18], [0.91, 2.11, 19.16], [0.91, 4.68, 20.05], [-4.55, 8.78, 21.61], [-4.55, 5.7, 21.63], [0.91, 2.25, 24.65], [0.91, 4.31, 24.67], [-4.55, 8.42, 26.23], [-4.57, 5.84, 27.13], [0.92, 3.28, 28.11], [-6.33, 5.84, 29.04], [1.28, 4.44, 31.02], [-4.41, 6.77, 30.72], [-2.73, 5.06, 6.76], [-2.73, 1.98, 6.76], [-0.91, 0.95, 8.33], [-0.91, 3.52, 9.24], [0.91, 6.08, 10.2], [-2.73, 3.52, 11.11], [-0.91, 2.47, 12.67], [-0.91, 4.54, 12.69], [0.91, 6.23, 15.71], [-2.73, 3.15, 15.73], [-0.91, 2.11, 17.29], [-0.91, 4.68, 18.18], [-2.73, 2.11, 19.16], [-2.73, 4.68, 20.05], [-0.91, 3.64, 21.61], [2.73, 5.7, 21.63], [-2.73, 2.25, 24.65], [-2.73, 4.31, 24.67], [-0.91, 3.27, 26.23], [-0.87, 0.69, 27.15], [-2.73, 3.23, 28.07], [0.92, 5.84, 28.96], [-3.04, 3.97, 30.94], [-0.84, 1.86, 30.48], [-2.76, 9.46, 43.68], [-3.67, 8.17, 41.56], [-2.76, 9.45, 39.33], [-3.66, 8.17, 37.13], [-2.75, 9.46, 34.92], [-3.71, 8.08, 32.83], [0.88, 6.88, 43.68], [-0.03, 5.6, 41.56], [0.88, 6.88, 39.33], [-0.03, 5.6, 37.1], [0.88, 6.9, 34.78], [-0.04, 5.62, 32.69], [-0.03, 1.74, 43.68], [2.7, 5.6, 41.56], [-0.03, 1.74, 39.33], [2.68, 5.61, 37.11], [-0.03, 1.7, 34.95], [2.8, 5.59, 32.57], [-4.58, 6.88, 43.68], [-5.48, 5.6, 41.56], [-4.57, 6.88, 39.33], [-5.47, 5.59, 37.13], [-4.56, 6.89, 35.02], [-5.42, 5.79, 32.8], [-3.67, 4.31, 43.68], [-0.94, 8.17, 41.56], [-3.67, 4.31, 39.33], [-0.92, 8.17, 37.08], [-3.65, 4.32, 34.82], [-1.0, 8.25, 32.52], [-0.94, 4.31, 43.68], [-1.85, 3.03, 41.56], [-0.94, 4.31, 39.33], [-1.86, 3.04, 37.1], [-0.97, 4.35, 34.82], [-1.75, 2.96, 32.65], [1.79, 4.31, 43.68], [0.88, 3.03, 41.56], [1.79, 4.31, 39.33], [0.85, 3.04, 37.12], [1.78, 4.3, 34.9], [0.86, 3.01, 32.82], [-1.85, 6.88, 43.68], [-2.76, 5.6, 41.56], [-1.85, 6.88, 39.33], [-2.74, 5.59, 37.12], [-1.85, 6.91, 34.89], [-2.73, 5.67, 32.54]], "largest_force_eV_per_A": 0.054}, "notes_on_the_results": {"known_limit": "Against measurements of liquid metals on crystals with a gap, this method's works of separation did worse than predicting no change. They are those of ideal, clean faces, and can be many times the measured ones, above all on diamond, SiC and nitrides. ", "warnings": ["The Fermi level has reached r²SCAN's own conduction band, whose carriers hold it back, so the barriers are less sure. The edges are read just behind the relaxed atoms.", "The joined cell has rearranged, moving an atom of S in ZrS₃ by 2.3 Å, and another search could end elsewhere.", "The crystals have begun to react or mix, and the values include that. These atoms have lost at least half of their shortest bonds to their own crystal, and are bonded to the other: 6 S of ZrS₃ (from S to Mo)."]}, "run_times": ["structure search with the learned potential PET-MAD and D3 (120 atoms): 301 s on 16 vCPUs (AMD EPYC).", "r²SCAN+rVV10 potentials and edges of a bulk crystal in our DFT code (8 atoms): 8 s on 16 vCPUs (AMD EPYC).", "HSE06 band edges of a bulk crystal in our DFT code (8 atoms): 9 s on 16 vCPUs (AMD EPYC).", "r²SCAN+rVV10 relaxation of a slab in our DFT code, 3 runs (48 to 120 atoms): 37 to 550 s each on 16 vCPUs (AMD EPYC).", "r²SCAN+rVV10 single point of a slab in our DFT code, 3 runs (48 to 120 atoms): 52 to 214 s each on 16 vCPUs (AMD EPYC, Intel Xeon)."]}